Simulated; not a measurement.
{"material": "Pnma SnSe(100) on P4₂/nmc HfO₂(100)", "family": "junctions of semiconductors and insulators", "design": {"substrate": "HfO2 P4_2/nmc", "film": "SnSe", "fit": 1}, "method": "One abrupt interface between two stoichiometric slabs in vacuum, at 0 K, with the film strained to the substrate. Indices are on the axes of each space group's standard setting. Each crystal was relaxed beforehand in r²SCAN+rVV10 in VASP. The learned potential PET-MAD ranked its faces and endings, and with D3 chose the arrangement, and but for magnetic metals and some other magnets set the film's thinning and inner displacements and each slab's far face, which DFT holds as they are. r²SCAN+rVV10 in our DFT code (PAW, 480 eV, dipole correction) relaxed up to 6 Å on each side of the interface, and the same atoms of each slab alone, for up to three pairs of endings. The values are those of the pair with the highest work of separation less the cost of its two cuts, which is the potential's less what the bare slabs gain in DFT. Band edges are those of the unstrained bulk crystals in HSE06, plus any spin–orbit shift from r²SCAN in VASP, lined up by the atoms' potentials in each slab's middle, and followed to the interface along any field there.", "check_against_measurements": {"summary": "The valence offsets were compared with published measurements on 103 pairs, whatever face was measured, and the conduction offsets on 40, many of them derived from measured gaps. They were 0.91 and 0.93 eV off (root mean square). Half of the valence offsets were within 0.38 eV, but 19 missed by over 1 eV, and the worst by 3.9 eV. Sorted afterwards, those with a face that is said to be made neutral by a partly filled plane, or with a warning of a field, did no better than predicting no change, and those with a gap of over 6 eV were about 1.2 eV off. The work and the dipole are unchecked. About a fifth of the library was added after this comparison: most of its magnets, ordered alloys and semimetals, every crystal of over 24 atoms, and those with Pr, Nd or a noble gas.", "properties": {"valence offset": {"bar": "missed, with a mean error in a change of 0.92 eV, against a bar of 0.35 and 1.76 for predicting no change", "least_change_taken_as_resolved": "0.95 eV"}, "conduction offset": {"bar": "missed, with a mean error in a change of 0.70 eV, against a bar of 0.35 and 1.42 for predicting no change", "least_change_taken_as_resolved": "0.95 eV"}}}, "warnings": ["Nothing tests how far the two crystals would react in time, or whether this interface could be grown. Other faces, endings or oxygen contents can give very different values."], "substrate": {"formula": "HfO2", "space_group": "P4_2/nmc", "lattice_lengths_A": [3.564, 3.564, 5.152], "face": "(100)", "cells_in_the_ending": 1, "outer_planes_before_relaxing": "HfO₂, HfO₂ at 1.8 Å", "on_the_relaxed_bare_face": "each element's outermost atom lies at a depth of 0.0 Å for O and 0.3 Å for Hf", "hse06_gap_eV": 6.3, "r2scan_rvv10_gap_without_spin_orbit_coupling_eV": 5.16, "spin_orbit_coupling_included": true, "bare_ionisation_energy_eV": 7.18, "bare_electron_affinity_eV": 0.88}, "film": {"formula": "SnSe", "space_group": "Pnma", "lattice_lengths_A": [11.486, 4.112, 4.608], "face": "(100)", "cells_in_the_ending": 1, "outer_planes_before_relaxing": "Sn, Se at 0.3 Å, Se at 2.7 Å", "on_the_relaxed_bare_face": "each element's outermost atom lies at a depth of 0.0 Å for Sn and 0.3 Å for Se", "note": "The lattice lengths are the unstrained crystal's, and the bare levels the strained film's.", "hse06_gap_eV": 0.98, "r2scan_rvv10_gap_without_spin_orbit_coupling_eV": 0.84, "spin_orbit_coupling_included": true, "bare_ionisation_energy_eV": 4.7, "bare_electron_affinity_eV": 3.72}, "fit": "4 cells of SnSe(100) on 4 of HfO₂(100), with [011] along [011], in 73.5 Å² and 196 atoms; the film is strained by +1.9% and −4.9% in the plane and +0.8% along its normal", "values": {"valence_offset_eV": 2.99, "conduction_offset_eV": -2.33, "work_of_separation_J_per_m2": 0.77, "shortest_distance_across_A": 2.29, "interface_dipole_eV": 0.51, "alignment": "straddling (type I), with the lower conduction edge in SnSe and the higher valence edge in SnSe"}, "standard_errors": {}, "definitions": {"valence_offset_eV": "The film's valence edge less the substrate's.", "conduction_offset_eV": "The film's conduction edge less the substrate's.", "work_of_separation_J_per_m2": "The energy to part the interface into two relaxed slabs, with the film still strained.", "shortest_distance_across_A": "The shortest distance between an atom of the substrate and one of the film.", "interface_dipole_eV": "How far joining raises the film's levels against the substrate's, from where a common vacuum level puts them."}, "search": ["the learned potential PET-MAD, with D3's dispersion, relaxed 32 placings, and has a work of separation of 0.77 J/m² for this one", "HfO₂ ends, before relaxing and in one cell of its face, in HfO₂, HfO₂ at 1.8 Å", "SnSe ends, before relaxing and in one cell of its face, in Sn, Se at 0.3 Å, Se at 2.7 Å"], "other_endings": [], "bonding": "shortest distance across 2.29 Å (Sn–O, the film's atom first); contacts within 1.17 times their covalent radii and 0.7 Å of both atoms' shortest: Sn–O 4.1 per nm² at 2.29–2.35 Å, Se–Hf 2.7 per nm² at 2.79–2.84 Å, Sn–Hf 2.7 per nm² at 3.17–3.20 Å", "structure": {"cell_A": [[3.564, 5.152, 0.0], [-10.693, 5.152, 0.0], [0.0, 0.0, 56.0]], "symbols": "Hf O O Hf O O Hf O O Hf O O Hf O O Hf O O Hf O O Hf O O Hf O O Hf O O Hf O O Hf O O Hf O O Hf O O Hf O O Hf O O Hf O O Hf O O Hf O O Hf O O Hf O O Hf O O Hf O O Hf O O Hf O O Hf O O Hf O O Hf O O Hf O O Hf O O Hf O O Hf O O Hf O O Hf O O Hf O O Hf O O Hf O O Hf O O Hf O O Hf O O Hf O O Hf O O Hf O O Hf O O Sn Se Se Sn Sn Se Se Sn Sn Se Se Sn Sn Se Se Sn Sn Se Se Sn Sn Se Se Sn Sn Se Se Sn Sn Se Se Sn Sn Se Se Sn Sn Se Se Sn Sn Se Se Sn Sn Se Se Sn Sn Se Se Sn Sn Se Se Sn Sn Se Se Sn Sn Se Se Sn", "substrate_atoms": 132, "positions_from_the_learned_potential_A": [[-7.13, 7.2, 7.82], [-5.35, 6.06, 7.48], [-5.35, 8.49, 7.54], [-5.35, 4.68, 9.08], [-7.13, 5.85, 9.33], [-7.13, 8.47, 9.38], [-7.13, 7.67, 11.31], [-5.35, 6.72, 11.3], [-5.35, 9.29, 11.14], [-5.35, 5.15, 12.98], [-7.13, 6.19, 12.98], [-7.13, 8.77, 12.98], [-7.13, 7.73, 14.76], [-5.35, 6.69, 14.76], [-5.35, 9.27, 14.76], [-5.35, 5.15, 16.55], [-7.13, 6.19, 16.55], [-7.13, 8.77, 16.55], [-7.13, 7.73, 18.33], [-5.35, 6.69, 18.33], [-5.35, 9.27, 18.33], [-5.35, 5.15, 20.11], [-7.13, 6.19, 20.11], [-7.13, 8.77, 20.11], [-7.14, 7.7, 21.81], [-5.35, 6.69, 21.93], [-5.32, 9.28, 21.93], [-5.34, 4.92, 23.84], [-7.16, 5.99, 23.82], [-7.09, 8.59, 23.71], [-7.22, 7.38, 25.36], [-5.31, 6.3, 25.58], [-5.41, 8.77, 25.61], [-3.56, 7.2, 7.82], [-1.78, 6.06, 7.48], [-5.35, 3.34, 7.54], [-1.78, 4.68, 9.08], [-3.56, 5.85, 9.33], [-3.57, 8.47, 9.38], [-3.56, 7.67, 11.31], [-1.78, 6.72, 11.3], [-5.35, 4.14, 11.14], [-1.78, 5.15, 12.98], [-3.56, 6.19, 12.98], [-7.13, 3.61, 12.98], [-3.56, 7.73, 14.76], [-1.78, 6.69, 14.76], [-5.35, 4.11, 14.76], [-1.78, 5.15, 16.55], [-3.56, 6.19, 16.55], [-7.13, 3.61, 16.55], [-3.56, 7.73, 18.33], [-1.78, 6.69, 18.33], [-5.35, 4.11, 18.33], [-1.78, 5.15, 20.11], [-3.56, 6.19, 20.11], [-7.13, 3.61, 20.11], [-3.57, 7.7, 21.83], [-1.79, 6.71, 21.86], [-5.41, 4.13, 21.92], [-1.77, 4.89, 23.86], [-3.56, 6.0, 23.77], [-7.14, 3.45, 23.75], [-3.5, 7.41, 25.37], [-1.75, 6.34, 25.48], [-5.29, 3.7, 25.56], [-0.0, 2.05, 7.82], [-8.91, 6.06, 7.48], [1.78, 3.34, 7.54], [-8.91, 4.68, 9.08], [0.0, 0.69, 9.33], [-0.0, 3.31, 9.38], [0.0, 2.52, 11.31], [-8.91, 6.72, 11.3], [1.78, 4.14, 11.14], [-8.91, 5.15, 12.98], [0.0, 1.04, 12.98], [0.0, 3.61, 12.98], [0.0, 2.58, 14.76], [-8.91, 6.69, 14.76], [1.78, 4.11, 14.76], [-8.91, 5.15, 16.55], [0.0, 1.04, 16.55], [0.0, 3.61, 16.55], [0.0, 2.58, 18.33], [-8.91, 6.69, 18.33], [1.78, 4.11, 18.33], [-8.91, 5.15, 20.11], [0.0, 1.04, 20.11], [0.0, 3.61, 20.11], [0.0, 2.52, 21.8], [-8.9, 6.71, 21.84], [1.83, 4.13, 21.92], [-8.94, 4.84, 23.91], [-0.0, 0.85, 23.69], [0.02, 3.47, 23.65], [-0.04, 2.25, 25.25], [-9.0, 6.21, 25.57], [1.79, 3.54, 25.48], [-3.56, 2.05, 7.82], [-1.78, 0.91, 7.48], [-1.78, 3.34, 7.54], [1.78, 4.68, 9.08], [0.0, 5.85, 9.33], [-3.57, 3.31, 9.38], [-3.56, 2.52, 11.31], [-1.78, 1.57, 11.3], [-1.78, 4.14, 11.14], [1.78, 5.15, 12.98], [-0.0, 6.19, 12.98], [-3.56, 3.61, 12.98], [-3.56, 2.58, 14.76], [-1.78, 1.54, 14.76], [-1.78, 4.11, 14.76], [1.78, 5.15, 16.55], [-0.0, 6.19, 16.55], [-3.56, 3.61, 16.55], [-3.56, 2.58, 18.33], [-1.78, 1.54, 18.33], [-1.78, 4.11, 18.33], [1.78, 5.15, 20.11], [-0.0, 6.19, 20.11], [-3.56, 3.61, 20.11], [-3.56, 2.52, 21.8], [-1.78, 1.56, 21.81], [-1.79, 4.13, 21.92], [1.8, 4.83, 23.9], [0.03, 6.0, 23.69], [-3.62, 3.46, 23.65], [-3.5, 2.25, 25.24], [-1.77, 1.11, 25.51], [-1.78, 3.59, 25.42], [-6.11, 7.26, 48.52], [-7.48, 4.89, 48.18], [-5.71, 7.47, 45.81], [-7.9, 4.69, 45.47], [-7.32, 6.87, 42.74], [-5.97, 9.26, 42.39], [-7.75, 6.68, 40.0], [-5.54, 9.45, 39.65], [-6.16, 7.18, 36.96], [-7.51, 4.8, 36.6], [-5.73, 7.38, 34.22], [-7.94, 4.61, 33.86], [-7.04, 7.02, 30.95], [-5.8, 9.4, 30.83], [-7.28, 6.9, 28.12], [-9.1, 4.62, 27.64], [-0.76, 4.68, 48.52], [-2.14, 2.32, 48.18], [-0.36, 4.89, 45.81], [-2.56, 2.11, 45.47], [-1.98, 4.3, 42.74], [-0.62, 6.69, 42.39], [-2.41, 4.11, 40.0], [-0.19, 6.87, 39.65], [-0.81, 4.61, 36.96], [-2.16, 2.22, 36.6], [-0.38, 4.8, 34.22], [-2.59, 2.04, 33.86], [-1.96, 4.38, 31.16], [-0.53, 6.85, 30.91], [-1.97, 4.43, 28.45], [-0.4, 6.61, 28.29], [0.13, 0.82, 48.52], [2.32, 3.6, 48.18], [0.53, 1.03, 45.81], [1.9, 3.4, 45.47], [2.48, 5.58, 42.74], [0.27, 2.82, 42.39], [2.05, 5.4, 40.0], [0.7, 3.01, 39.65], [0.08, 0.74, 36.96], [2.29, 3.51, 36.6], [0.51, 0.94, 34.22], [1.86, 3.33, 33.86], [2.52, 5.44, 31.23], [0.25, 2.68, 30.9], [1.92, 5.22, 28.56], [0.42, 3.02, 28.29], [-5.22, 3.4, 48.52], [-3.03, 6.18, 48.18], [-4.82, 3.6, 45.81], [-3.45, 5.98, 45.47], [-2.87, 8.16, 42.74], [-5.08, 5.4, 42.39], [-3.3, 7.97, 40.0], [-4.65, 5.58, 39.65], [-5.27, 3.32, 36.96], [-3.06, 6.09, 36.6], [-4.84, 3.51, 34.22], [-3.48, 5.9, 33.86], [-6.44, 3.18, 31.1], [-4.96, 5.38, 30.79], [-3.46, 7.98, 28.16], [-5.2, 4.95, 27.49]], "relaxed_positions_A": [[-7.13, 7.2, 7.82], [-5.35, 6.06, 7.48], [-5.35, 8.49, 7.54], [-5.35, 4.68, 9.08], [-7.13, 5.85, 9.33], [-7.13, 8.47, 9.38], [-7.13, 7.67, 11.31], [-5.35, 6.72, 11.3], [-5.35, 9.29, 11.14], [-5.35, 5.15, 12.98], [-7.13, 6.19, 12.98], [-7.13, 8.77, 12.98], [-7.13, 7.73, 14.76], [-5.35, 6.69, 14.76], [-5.35, 9.27, 14.76], [-5.35, 5.15, 16.55], [-7.13, 6.19, 16.55], [-7.13, 8.77, 16.55], [-7.13, 7.73, 18.33], [-5.35, 6.69, 18.33], [-5.35, 9.27, 18.33], [-5.35, 5.15, 20.11], [-7.13, 6.19, 20.11], [-7.13, 8.77, 20.11], [-7.13, 7.7, 21.82], [-5.35, 6.7, 21.88], [-5.33, 9.29, 21.93], [-5.34, 4.91, 23.85], [-7.15, 6.0, 23.78], [-7.09, 8.6, 23.72], [-7.23, 7.37, 25.35], [-5.32, 6.28, 25.57], [-5.4, 8.77, 25.62], [-3.56, 7.2, 7.82], [-1.78, 6.06, 7.48], [-5.35, 3.34, 7.54], [-1.78, 4.68, 9.08], [-3.56, 5.85, 9.33], [-3.57, 8.47, 9.38], [-3.56, 7.67, 11.31], [-1.78, 6.72, 11.3], [-5.35, 4.14, 11.14], [-1.78, 5.15, 12.98], [-3.56, 6.19, 12.98], [-7.13, 3.61, 12.98], [-3.56, 7.73, 14.76], [-1.78, 6.69, 14.76], [-5.35, 4.11, 14.76], [-1.78, 5.15, 16.55], [-3.56, 6.19, 16.55], [-7.13, 3.61, 16.55], [-3.56, 7.73, 18.33], [-1.78, 6.69, 18.33], [-5.35, 4.11, 18.33], [-1.78, 5.15, 20.11], [-3.56, 6.19, 20.11], [-7.13, 3.61, 20.11], [-3.57, 7.7, 21.84], [-1.79, 6.72, 21.84], [-5.4, 4.14, 21.92], [-1.78, 4.89, 23.87], [-3.57, 6.02, 23.74], [-7.15, 3.46, 23.76], [-3.51, 7.41, 25.37], [-1.75, 6.33, 25.46], [-5.3, 3.69, 25.56], [-0.0, 2.05, 7.82], [-8.91, 6.06, 7.48], [1.78, 3.34, 7.54], [-8.91, 4.68, 9.08], [0.0, 0.69, 9.33], [-0.0, 3.31, 9.38], [0.0, 2.52, 11.31], [-8.91, 6.72, 11.3], [1.78, 4.14, 11.14], [-8.91, 5.15, 12.98], [0.0, 1.04, 12.98], [0.0, 3.61, 12.98], [0.0, 2.58, 14.76], [-8.91, 6.69, 14.76], [1.78, 4.11, 14.76], [-8.91, 5.15, 16.55], [0.0, 1.04, 16.55], [0.0, 3.61, 16.55], [0.0, 2.58, 18.33], [-8.91, 6.69, 18.33], [1.78, 4.11, 18.33], [-8.91, 5.15, 20.11], [0.0, 1.04, 20.11], [0.0, 3.61, 20.11], [0.0, 2.52, 21.81], [-8.9, 6.72, 21.82], [1.82, 4.14, 21.92], [-8.94, 4.84, 23.92], [-0.01, 0.86, 23.66], [0.02, 3.48, 23.66], [-0.03, 2.24, 25.24], [-8.99, 6.22, 25.51], [1.78, 3.54, 25.48], [-3.56, 2.05, 7.82], [-1.78, 0.91, 7.48], [-1.78, 3.34, 7.54], [1.78, 4.68, 9.08], [0.0, 5.85, 9.33], [-3.57, 3.31, 9.38], [-3.56, 2.52, 11.31], [-1.78, 1.57, 11.3], [-1.78, 4.14, 11.14], [1.78, 5.15, 12.98], [0.0, 6.19, 12.98], [-3.56, 3.61, 12.98], [-3.56, 2.58, 14.76], [-1.78, 1.54, 14.76], [-1.78, 4.11, 14.76], [1.78, 5.15, 16.55], [0.0, 6.19, 16.55], [-3.56, 3.61, 16.55], [-3.56, 2.58, 18.33], [-1.78, 1.54, 18.33], [-1.78, 4.11, 18.33], [1.78, 5.15, 20.11], [0.0, 6.19, 20.11], [-3.56, 3.61, 20.11], [-3.56, 2.52, 21.81], [-1.78, 1.57, 21.78], [-1.79, 4.14, 21.92], [1.79, 4.84, 23.91], [0.03, 6.02, 23.67], [-3.61, 3.48, 23.65], [-3.5, 2.25, 25.24], [-1.78, 1.11, 25.5], [-1.79, 3.58, 25.43], [-6.08, 7.28, 48.57], [-7.46, 4.91, 48.22], [-5.68, 7.48, 45.85], [-7.88, 4.71, 45.51], [-7.3, 6.89, 42.79], [-5.94, 9.28, 42.43], [-7.73, 6.7, 40.05], [-5.52, 9.46, 39.69], [-6.13, 7.2, 37.0], [-7.49, 4.81, 36.64], [-5.7, 7.4, 34.26], [-7.91, 4.63, 33.9], [-6.96, 7.0, 31.09], [-5.75, 9.37, 30.88], [-7.23, 6.98, 28.11], [-9.15, 4.38, 27.77], [-0.74, 4.7, 48.57], [-2.11, 2.33, 48.22], [-0.34, 4.91, 45.85], [-2.53, 2.13, 45.51], [-1.95, 4.31, 42.79], [-0.6, 6.7, 42.43], [-2.38, 4.12, 40.05], [-0.17, 6.89, 39.69], [-0.79, 4.62, 37.0], [-2.14, 2.24, 36.64], [-0.36, 4.82, 34.26], [-2.57, 2.06, 33.9], [-1.84, 4.38, 31.19], [-0.47, 6.85, 30.93], [-1.92, 4.4, 28.48], [-0.4, 6.59, 28.3], [0.15, 0.84, 48.57], [2.34, 3.62, 48.22], [0.55, 1.04, 45.85], [1.92, 3.42, 45.51], [2.5, 5.6, 42.79], [0.29, 2.84, 42.43], [2.07, 5.41, 40.05], [0.72, 3.02, 39.69], [0.1, 0.76, 37.0], [2.32, 3.53, 36.64], [0.54, 0.96, 34.26], [1.89, 3.34, 33.9], [2.57, 5.45, 31.26], [0.35, 2.66, 30.9], [1.94, 5.23, 28.58], [0.51, 2.99, 28.28], [-5.19, 3.41, 48.57], [-3.0, 6.2, 48.22], [-4.79, 3.62, 45.85], [-3.42, 6.0, 45.51], [-2.84, 8.18, 42.79], [-5.05, 5.41, 42.43], [-3.27, 7.99, 40.05], [-4.63, 5.6, 39.69], [-5.24, 3.34, 37.0], [-3.03, 6.1, 36.64], [-4.81, 3.53, 34.26], [-3.46, 5.92, 33.9], [-6.3, 3.22, 31.32], [-4.87, 5.39, 30.79], [-3.4, 7.94, 28.16], [-5.2, 4.96, 27.51]], "largest_force_eV_per_A": 0.046}, "run_times": ["structure search with the learned potential PET-MAD and D3 (196 atoms): 286 s on 16 vCPUs (Intel Xeon).", "r²SCAN+rVV10 potentials and edges of a bulk crystal in our DFT code, 2 runs (6 to 8 atoms): 4 to 18 s each on 16 vCPUs (AMD EPYC).", "HSE06 band edges of a bulk crystal in our DFT code, 2 runs (6 to 8 atoms): 7 to 15 s each on 16 vCPUs (AMD EPYC).", "r²SCAN+rVV10 relaxation of a slab in our DFT code, 3 runs (64 to 196 atoms): 243 to 1,458 s each on 16 vCPUs (AMD EPYC, Intel Xeon).", "r²SCAN+rVV10 single point of a slab in our DFT code, 3 runs (64 to 196 atoms): 91 to 395 s each on 16 vCPUs (Intel Xeon)."]}